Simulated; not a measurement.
{"material": "Pm-3m SrZrO₃(100) on C2/m Al₂O₃(100)", "family": "junctions of semiconductors and insulators", "design": {"substrate": "Al2O3 C2/m", "film": "SrZrO3 Pm-3m", "fit": 1}, "method": "One abrupt interface between two stoichiometric slabs in vacuum, at 0 K, with the film strained to the substrate. Indices are on the axes of each space group's standard setting. Each crystal was relaxed beforehand in r²SCAN+rVV10 in VASP. The learned potential PET-MAD ranked its faces and endings, and with D3 chose the arrangement, and but for magnetic metals and some other magnets set the film's thinning and inner displacements and each slab's far face, which DFT holds as they are. r²SCAN+rVV10 in our DFT code (PAW, 480 eV, dipole correction) relaxed up to 6 Å on each side of the interface, and the same atoms of each slab alone, for up to three pairs of endings. The values are those of the pair with the highest work of separation less the cost of its two cuts, which is the potential's less what the bare slabs gain in DFT. Band edges are those of the unstrained bulk crystals in HSE06, plus any spin–orbit shift from r²SCAN in VASP, lined up by the atoms' potentials in each slab's middle, and followed to the interface along any field there.", "check_against_measurements": {"summary": "The valence offsets were compared with published measurements on 103 pairs, whatever face was measured, and the conduction offsets on 40, many of them derived from measured gaps. They were 0.91 and 0.93 eV off (root mean square). Half of the valence offsets were within 0.38 eV, but 19 missed by over 1 eV, and the worst by 3.9 eV. Sorted afterwards, those with a face that is said to be made neutral by a partly filled plane, or with a warning of a field, did no better than predicting no change, and those with a gap of over 6 eV were about 1.2 eV off. The work and the dipole are unchecked. About a fifth of the library was added after this comparison: most of its magnets, ordered alloys and semimetals, every crystal of over 24 atoms, and those with Pr, Nd or a noble gas.", "properties": {"valence offset": {"bar": "missed, with a mean error in a change of 0.92 eV, against a bar of 0.35 and 1.76 for predicting no change", "least_change_taken_as_resolved": "0.95 eV"}, "conduction offset": {"bar": "missed, with a mean error in a change of 0.70 eV, against a bar of 0.35 and 1.42 for predicting no change", "least_change_taken_as_resolved": "0.95 eV"}}}, "known_limit": "Our DFT code often warns that a k-mesh, which is shifted off Γ, lacks the crystal's symmetry. For 107 bulk crystals with that warning, the HSE06 gaps were within 0.1 eV of VASP's. Its effect on the slabs is untested.", "warnings": ["Nothing tests how far the two crystals would react in time, or whether this interface could be grown. Other faces, endings or oxygen contents can give very different values."], "substrate": {"formula": "Al2O3", "space_group": "C2/m", "lattice_lengths_A": [11.754, 2.903, 5.61], "face": "(100)", "cells_in_the_ending": 1, "outer_planes_before_relaxing": "AlO₂, Al at 0.9 Å, O₂ at 2.0 Å", "on_the_relaxed_bare_face": "each element's outermost atom lies at a depth of 0.0 Å for O and 0.3 Å for Al", "hse06_gap_eV": 6.64, "r2scan_rvv10_gap_without_spin_orbit_coupling_eV": 5.57, "spin_orbit_coupling_included": false, "bare_ionisation_energy_eV": 7.94, "bare_electron_affinity_eV": 1.3}, "film": {"formula": "SrZrO3", "space_group": "Pm-3m", "lattice_lengths_A": [4.14, 4.14, 4.14], "face": "(100)", "cells_in_the_ending": 1, "outer_planes_before_relaxing": "ZrO₂, SrO at 2.1 Å", "on_the_relaxed_bare_face": "each element's outermost atom lies at a depth of 0.0 Å for O, 0.2 Å for Zr and 2.1 Å for Sr", "note": "The lattice lengths are the unstrained crystal's, and the bare levels the strained film's.", "hse06_gap_eV": 4.85, "r2scan_rvv10_gap_without_spin_orbit_coupling_eV": 3.9, "spin_orbit_coupling_included": true, "bare_ionisation_energy_eV": 5.87, "bare_electron_affinity_eV": 1.02}, "fit": "2 cells of SrZrO₃(100) on 2 of Al₂O₃(100), with [01-1] along [001], in 32.6 Å² and 130 atoms; the film is strained by −0.8% and −4.2% in the plane and +1.4% along its normal", "values": {"valence_offset_eV": 0.46, "conduction_offset_eV": -1.33, "work_of_separation_J_per_m2": 2.0, "shortest_distance_across_A": 1.93, "interface_dipole_eV": -1.61, "alignment": "straddling (type I), with the lower conduction edge in SrZrO₃ and the higher valence edge in SrZrO₃"}, "standard_errors": {}, "definitions": {"valence_offset_eV": "The film's valence edge less the substrate's.", "conduction_offset_eV": "The film's conduction edge less the substrate's.", "work_of_separation_J_per_m2": "The energy to part the interface into two relaxed slabs, with the film still strained.", "shortest_distance_across_A": "The shortest distance between an atom of the substrate and one of the film.", "interface_dipole_eV": "How far joining raises the film's levels against the substrate's, from where a common vacuum level puts them."}, "search": ["the learned potential PET-MAD, with D3's dispersion, relaxed 32 placings of 2 pairs of endings, and has a work of separation of 2.01 J/m² for this one", "Al₂O₃ ends, before relaxing and in one cell of its face, in AlO₂, Al at 0.9 Å, O₂ at 2.0 Å", "SrZrO₃ ends, before relaxing and in one cell of its face, in ZrO₂, SrO at 2.1 Å"], "other_endings": ["in the same DFT with SrZrO₃ ending in SrO, ZrO₂ at 2.1 Å, which ranks 1.14 J/m² behind: valence offset +1.11 eV, conduction offset −0.67 eV, dipole −1.94 eV and work of separation 0.86 J/m², with a bare ionisation energy of 4.88 eV for SrZrO₃ and O–Al nearest across (its joined cell's furthest atom, of O, moved 0.56 Å)"], "bonding": "shortest distance across 1.93 Å (O–Al, the film's atom first); contacts within 1.17 times their covalent radii and 0.7 Å of both atoms' shortest: O–Al 6.1 per nm² at 1.93 Å, Zr–O 6.1 per nm² at 2.21–2.22 Å", "structure": {"cell_A": [[0.0, 5.61, 0.0], [-5.806, 0.0, 0.0], [0.0, 0.0, 56.0]], "symbols": "O O Al Al O O Al Al O O O O Al Al O O Al Al O O O O Al Al O O Al Al O O O O Al Al O O Al Al O O O O Al Al O O Al Al O O O O Al Al O O Al Al O O O O Al Al O O Al Al O O O O Al Al O O Al Al O O Sr O Zr O O Sr O Zr O O Sr O Zr O O Sr O Zr O O Sr O Zr O O Sr O Zr O O Sr O Zr O O Sr O Zr O O Sr O Zr O O Sr O Zr O O", "substrate_atoms": 80, "positions_from_the_learned_potential_A": [[-1.45, 1.14, 6.98], [-1.45, 4.31, 7.01], [-2.9, 5.53, 7.24], [-1.45, 2.72, 7.82], [-2.9, 2.7, 8.84], [-2.9, 5.56, 9.06], [-1.45, 5.52, 10.03], [-2.9, 2.8, 10.72], [-1.45, 3.97, 10.81], [-1.45, 1.45, 10.92], [-2.9, 2.64, 12.66], [-0.0, 0.11, 12.79], [-1.45, 1.28, 12.83], [-2.9, 4.16, 13.6], [-1.45, 4.11, 14.58], [-1.45, 1.41, 14.69], [-2.9, 1.36, 15.67], [-1.45, 4.23, 16.44], [-2.9, 5.41, 16.48], [-0.0, 2.88, 16.61], [-1.45, 4.06, 18.36], [-1.45, 1.53, 18.49], [-2.9, 2.71, 18.53], [-1.45, 5.59, 19.3], [-2.9, 5.54, 20.28], [-2.9, 2.83, 20.39], [-1.45, 2.78, 21.38], [-2.9, 0.05, 22.14], [-1.45, 1.23, 22.19], [-1.45, 4.31, 22.31], [-2.9, 5.48, 24.07], [-5.8, 2.95, 24.19], [-1.45, 4.12, 24.22], [-2.9, 1.4, 25.02], [-1.45, 1.37, 26.01], [-1.45, 4.23, 26.08], [-5.8, 4.13, 27.04], [-1.45, 1.41, 27.9], [-5.8, 2.59, 27.87], [-0.0, 0.01, 28.05], [-4.35, 1.14, 6.98], [-4.35, 4.31, 7.01], [-5.81, 5.53, 7.24], [-4.35, 2.72, 7.82], [-5.81, 2.7, 8.84], [-5.8, 5.56, 9.06], [-4.35, 5.52, 10.03], [-5.8, 2.8, 10.72], [-4.35, 3.97, 10.81], [-4.35, 1.45, 10.92], [-5.81, 2.64, 12.66], [-2.9, 0.11, 12.79], [-4.35, 1.28, 12.83], [0.0, 4.16, 13.6], [-4.35, 4.11, 14.58], [-4.35, 1.41, 14.69], [0.0, 1.36, 15.67], [-4.35, 4.23, 16.44], [0.0, 5.41, 16.48], [-2.9, 2.88, 16.61], [-4.35, 4.06, 18.36], [-4.35, 1.53, 18.49], [0.0, 2.71, 18.53], [-4.35, 5.59, 19.3], [0.0, 5.54, 20.28], [0.0, 2.83, 20.39], [-4.35, 2.78, 21.38], [0.0, 0.05, 22.14], [-4.35, 1.23, 22.19], [-4.35, 4.31, 22.31], [-0.0, 5.49, 24.07], [-2.9, 2.94, 24.18], [-4.35, 4.12, 24.22], [-5.8, 1.4, 25.02], [-4.35, 1.37, 26.01], [-4.35, 4.23, 26.08], [-2.9, 4.29, 27.05], [-4.35, 1.38, 27.9], [-2.91, 2.79, 28.04], [-2.89, 0.2, 27.9], [-5.81, 2.82, 48.76], [-2.92, 2.79, 49.02], [-2.92, 2.81, 46.96], [-4.38, 4.2, 46.9], [-4.37, 1.4, 46.91], [-0.01, 2.81, 44.76], [-2.91, 2.8, 44.81], [-2.91, 2.81, 42.73], [-4.36, 4.21, 42.73], [-4.36, 1.4, 42.73], [-0.01, 2.81, 40.63], [-2.91, 2.81, 40.63], [-2.91, 2.81, 38.53], [-4.36, 4.21, 38.53], [-4.36, 1.4, 38.53], [-0.01, 2.81, 36.43], [-2.91, 2.81, 36.43], [-2.93, 2.77, 34.34], [-4.68, 3.89, 34.21], [-4.0, 1.03, 34.48], [-0.15, 2.85, 32.26], [-2.85, 2.42, 32.27], [-2.95, 2.84, 30.25], [-4.44, 4.15, 30.65], [-4.34, 1.36, 29.84], [-2.9, 0.01, 48.76], [-0.02, 5.6, 49.02], [-0.01, 0.0, 46.96], [-1.48, 1.39, 46.9], [-1.46, 4.2, 46.91], [-2.91, 0.01, 44.76], [-0.01, 5.61, 44.81], [-0.01, 0.0, 42.73], [-1.46, 1.4, 42.73], [-1.46, 4.21, 42.73], [-2.91, 0.0, 40.63], [-0.01, 0.0, 40.63], [-0.01, 0.0, 38.53], [-1.46, 1.4, 38.53], [-1.46, 4.21, 38.53], [-2.91, 0.0, 36.43], [-0.01, 0.0, 36.43], [-0.03, 0.04, 34.34], [-1.1, 1.78, 34.48], [-1.77, 4.52, 34.21], [-3.06, 5.57, 32.26], [-5.75, 0.39, 32.27], [-0.05, 5.58, 30.25], [-1.44, 1.45, 29.84], [-1.54, 4.26, 30.65]], "relaxed_positions_A": [[-1.45, 1.14, 6.98], [-1.45, 4.31, 7.01], [-2.9, 5.53, 7.24], [-1.45, 2.72, 7.82], [-2.9, 2.7, 8.84], [-2.9, 5.56, 9.06], [-1.45, 5.52, 10.03], [-2.9, 2.8, 10.72], [-1.45, 3.97, 10.81], [-1.45, 1.45, 10.92], [-2.9, 2.64, 12.66], [0.0, 0.11, 12.79], [-1.45, 1.28, 12.83], [-2.9, 4.16, 13.6], [-1.45, 4.11, 14.58], [-1.45, 1.41, 14.69], [-2.9, 1.36, 15.67], [-1.45, 4.23, 16.44], [-2.9, 5.41, 16.48], [0.0, 2.88, 16.61], [-1.45, 4.06, 18.36], [-1.45, 1.53, 18.49], [-2.9, 2.71, 18.53], [-1.45, 5.59, 19.3], [-2.9, 5.54, 20.28], [-2.9, 2.83, 20.39], [-1.45, 2.78, 21.38], [-2.9, 0.05, 22.14], [-1.45, 1.23, 22.19], [-1.45, 4.31, 22.31], [-2.9, 5.48, 24.08], [-5.81, 2.94, 24.2], [-1.45, 4.12, 24.23], [-2.9, 1.4, 25.03], [-1.45, 1.37, 26.02], [-1.45, 4.23, 26.09], [-5.81, 4.12, 27.05], [-1.46, 1.41, 27.92], [-5.8, 2.6, 27.89], [-0.01, 0.01, 28.05], [-4.35, 1.14, 6.98], [-4.35, 4.31, 7.01], [-5.81, 5.53, 7.24], [-4.35, 2.72, 7.82], [-5.81, 2.7, 8.84], [-5.8, 5.56, 9.06], [-4.35, 5.52, 10.03], [-5.8, 2.8, 10.72], [-4.35, 3.97, 10.81], [-4.35, 1.45, 10.92], [-5.81, 2.64, 12.66], [-2.9, 0.11, 12.79], [-4.35, 1.28, 12.83], [0.0, 4.16, 13.6], [-4.35, 4.11, 14.58], [-4.35, 1.41, 14.69], [0.0, 1.36, 15.67], [-4.35, 4.23, 16.44], [0.0, 5.41, 16.48], [-2.9, 2.88, 16.61], [-4.35, 4.06, 18.36], [-4.35, 1.53, 18.49], [0.0, 2.71, 18.53], [-4.35, 5.59, 19.3], [0.0, 5.54, 20.28], [0.0, 2.83, 20.39], [-4.35, 2.78, 21.38], [0.0, 0.05, 22.14], [-4.35, 1.23, 22.19], [-4.35, 4.31, 22.31], [-0.0, 5.49, 24.08], [-2.9, 2.94, 24.19], [-4.35, 4.12, 24.23], [-5.81, 1.4, 25.04], [-4.35, 1.37, 26.02], [-4.35, 4.23, 26.09], [-2.9, 4.29, 27.05], [-4.36, 1.38, 27.92], [-2.91, 2.78, 28.04], [-2.9, 0.19, 27.92], [-5.8, 2.82, 48.77], [-2.92, 2.79, 49.03], [-2.91, 2.8, 46.97], [-4.37, 4.2, 46.91], [-4.36, 1.4, 46.92], [-0.0, 2.81, 44.78], [-2.91, 2.8, 44.83], [-2.91, 2.81, 42.75], [-4.36, 4.21, 42.75], [-4.36, 1.4, 42.75], [-0.0, 2.81, 40.65], [-2.91, 2.81, 40.65], [-2.91, 2.81, 38.55], [-4.36, 4.21, 38.55], [-4.36, 1.4, 38.55], [-0.0, 2.81, 36.45], [-2.91, 2.81, 36.45], [-2.92, 2.76, 34.36], [-4.66, 3.9, 34.22], [-4.0, 1.03, 34.5], [-0.14, 2.84, 32.28], [-2.85, 2.42, 32.28], [-2.95, 2.85, 30.26], [-4.43, 4.16, 30.67], [-4.35, 1.37, 29.85], [-2.9, 0.01, 48.77], [-0.01, 5.6, 49.03], [-0.01, -0.0, 46.97], [-1.47, 1.39, 46.91], [-1.46, 4.2, 46.92], [-2.9, 0.0, 44.78], [-0.0, 5.61, 44.83], [-0.0, 0.0, 42.75], [-1.45, 1.4, 42.75], [-1.45, 4.21, 42.75], [-2.91, 0.0, 40.65], [-0.0, 0.0, 40.65], [-0.0, 0.0, 38.55], [-1.45, 1.4, 38.55], [-1.45, 4.21, 38.55], [-2.91, 0.0, 36.45], [-0.0, 0.0, 36.45], [-0.02, 0.04, 34.36], [-1.1, 1.77, 34.5], [-1.76, 4.52, 34.22], [-3.04, 5.57, 32.28], [-5.75, 0.39, 32.28], [-0.04, 5.57, 30.26], [-1.44, 1.44, 29.85], [-1.53, 4.26, 30.67]], "largest_force_eV_per_A": 0.019}, "notes_on_the_results": {"warnings": ["In the slab of SrZrO₃, the elements' potentials have shifted from the bulk's by amounts that differ by 0.43 eV, and their mean places its edges."]}, "run_times": ["structure search with the learned potential PET-MAD and D3 (130 atoms): 335 s on 16 vCPUs (AMD EPYC).", "r²SCAN+rVV10 potentials and edges of a bulk crystal in our DFT code, 2 runs (5 to 10 atoms): 4 to 5 s each on 16 vCPUs (AMD EPYC, Intel Xeon).", "HSE06 band edges of a bulk crystal in our DFT code, 2 runs (5 to 10 atoms): 7 to 27 s each on 16 vCPUs (AMD EPYC, Intel Xeon).", "r²SCAN+rVV10 relaxation of a slab in our DFT code, 5 runs (50 to 130 atoms): 46 to 435 s each on 16 vCPUs (AMD EPYC).", "r²SCAN+rVV10 single point of a slab in our DFT code, 5 runs (50 to 130 atoms): 27 to 82 s each on 16 vCPUs (AMD EPYC, Intel Xeon)."]}